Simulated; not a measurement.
{"material": "Fm-3m ScSb(100) on P6₃cm YInO₃(10-10)", "family": "metals on semiconductors and insulators", "design": {"substrate": "YInO3", "film": "ScSb", "fit": 1}, "method": "One abrupt interface between two stoichiometric slabs in vacuum, at 0 K, with the film strained to the substrate. Indices are on the axes of each space group's standard setting. Each crystal was relaxed beforehand in r²SCAN+rVV10 in VASP. The learned potential PET-MAD ranked its faces and endings, and with D3 chose the arrangement, and but for magnetic metals and some other magnets set the film's thinning and inner displacements and each slab's far face, which DFT holds as they are. r²SCAN+rVV10 in our DFT code (PAW, 480 eV, dipole correction) relaxed up to 6 Å on each side of the interface, and the same atoms of each slab alone, for up to three pairs of endings. The values are those of the pair with the highest work of separation less the cost of its two cuts, which is the potential's less what the bare slabs gain in DFT. Band edges are those of the unstrained bulk crystals in HSE06, plus any spin–orbit shift from r²SCAN in VASP, lined up by the atoms' potentials in each slab's middle, and followed to the interface along any field there.", "check_against_measurements": {"summary": "The barriers were compared with published measurements on 249 pairs, whatever face was measured and with a pair's two barriers related by its measured gap, and were 0.45 eV off for electrons and 0.53 for holes (root mean square), with the largest misses on wide gaps. Their differences between two substrates under one metal beat predicting none, though for electrons only narrowly without the gaps of over 5 eV, but those between two metals on one substrate didn't: they were 0.44 eV off against 0.38, though 70% of those measured at 0.2 eV or more had the right sign. The works were compared with those of 62 pairs, mostly from liquid drops on ceramics or glass and then raised by 28% (the median by which the solid metals' calculated surface energies exceed their liquids' measured surface tensions), and were 0.76 J/m² too high on average, most of all on nitrides, SiC and diamond, and their differences were worse than predicting none (1.04 against 0.54 J/m²). The dipole is unchecked. Where two metals' barriers were calculated to differ by 0.65 eV or more, the measured difference was typically a third of that, so a ranking of metals is the calculation's, and may not hold in real contacts. The 25 electron barriers that were calculated at 0.6 eV or less, with 1.5 eV or more for holes, were 0.5 eV too low on average. About a fifth of the library was added after this comparison: most of its magnets, ordered alloys and semimetals, every crystal of over 24 atoms, and those with Pr, Nd or a noble gas. Eleven electron barriers with those metals, seven of them Cr's, were then 0.77 eV off, or 0.43 without Cr on BN, which was 2.2 eV too low. Three more were stopped unfinished.", "properties": {"electron barrier": {"bar": "missed, with an error in a change of substrate of 0.63 eV, against a bar of 0.40 and 1.31 for predicting no change", "least_change_taken_as_resolved": "0.65 eV"}, "hole barrier": {"bar": "missed, with an error in a change of substrate of 0.80 eV, against a bar of 0.40 and 1.71 for predicting no change", "least_change_taken_as_resolved": "0.8 eV"}}, "failed": {"a barrier's change between two metals on one substrate": "an error of 0.44 eV, against a bar of 0.40 and 0.38 for predicting no change", "work of separation": "an error in a change of 1.04 J/m², against a bar of 0.45 and 0.54 for predicting no change"}}, "known_limit": "Against measurements of liquid metals on crystals with a gap, this method's works of separation did worse than predicting no change. They are those of ideal, clean faces, and can be many times the measured ones, above all on diamond, SiC and nitrides.", "warnings": ["Only those faces of YInO₃ that have small cells were tried, so it may have one of lower energy.", "Nothing tests how far the two crystals would react in time, or whether this interface could be grown. Other faces, endings or oxygen contents can give very different values."], "caution": "Some of these results are doubtful; see the notes after them.", "substrate": {"formula": "YInO3", "space_group": "P6_3cm", "lattice_lengths_A": [6.275, 6.275, 12.263], "face": "(10-10)", "cells_in_the_ending": 1, "outer_planes_before_relaxing": "Y₂In₂O₄, O₂ at 0.3 Å, Y₂In₂O₄ at 1.9 Å, O₂ at 2.1 Å", "on_the_relaxed_bare_face": "each element's outermost atom lies at a depth of 0.0 Å for O, 0.2 Å for In and 0.3 Å for Y", "hse06_gap_eV": 3.57, "r2scan_rvv10_gap_without_spin_orbit_coupling_eV": 2.59, "spin_orbit_coupling_included": true, "bare_ionisation_energy_eV": 6.42, "bare_electron_affinity_eV": 2.84}, "film": {"formula": "ScSb", "space_group": "Fm-3m", "lattice_lengths_A": [5.872, 5.872, 5.872], "face": "(100)", "cells_in_the_ending": 1, "outer_planes_before_relaxing": "ScSb, ScSb at 2.9 Å", "on_the_relaxed_bare_face": "each element's outermost atom lies at a depth of 0.0 Å for Sb and 0.3 Å for Sc", "note": "The lattice lengths are the unstrained crystal's, and the bare levels the strained film's.", "bare_work_function_eV": 4.31}, "fit": "9 cells of ScSb(100) on 2 of YInO₃(10-10), with [01-1] along [0001], in 153.9 Å² and 312 atoms; the film is strained by +0.8% and −1.6% in the plane and +0.4% along its normal", "values": {"electron_barrier_eV": 0.7, "hole_barrier_eV": 2.87, "work_of_separation_J_per_m2": 1.31, "shortest_distance_across_A": 1.91, "interface_dipole_eV": 0.76}, "standard_errors": {"work_of_separation_J_per_m2": 0.05, "electron_barrier_eV": 0.14, "hole_barrier_eV": 0.14, "interface_dipole_eV": 0.11, "shortest_distance_across_A": 0.03}, "definitions": {"electron_barrier_eV": "The substrate's conduction edge less the Fermi level.", "hole_barrier_eV": "The Fermi level less the substrate's valence edge.", "work_of_separation_J_per_m2": "The energy to part the interface into two relaxed slabs, with the film still strained.", "shortest_distance_across_A": "The shortest distance between an atom of the substrate and one of the film.", "interface_dipole_eV": "How far joining raises the film's levels against the substrate's, from where a common vacuum level puts them.", "standard_errors": "Rough allowances for tied endings, a field in a slab, charge in r²SCAN's bands or a semimetal's gap on the k-mesh. They aren't statistical, and leave out the method's own error."}, "search": ["the learned potential PET-MAD, with D3's dispersion, relaxed 30 placings of 3 pairs of endings, and has a work of separation of 1.27 J/m² for this one", "YInO₃ ends, before relaxing and in one cell of its face, in Y₂In₂O₄, O₂ at 0.3 Å, Y₂In₂O₄ at 1.9 Å, O₂ at 2.1 Å", "ScSb ends, before relaxing and in one cell of its face, in ScSb, ScSb at 2.9 Å"], "other_endings": ["in the same DFT with YInO₃ ending in Y₂In₂O₄, O₂ at 0.3 Å, Y₂In₂O₆ at 2.0 Å, which ranks 0.11 J/m² behind: electron barrier 0.43 eV, hole barrier 3.14 eV, dipole +0.99 eV and work of separation 1.20 J/m², with a bare ionisation energy of 6.46 eV for YInO₃ and Sc–O nearest across (its joined cell's furthest atom, of O, moved 1.96 Å; less sure, for a rearranged joined cell and the start of a reaction or of mixing)", "in the same DFT with YInO₃ ending in Y₂In₂O₆, Y₂In₂O₄ at 1.8 Å, O₂ at 2.0 Å, which ranks 0.17 J/m² behind: electron barrier 0.60 eV, hole barrier 2.98 eV, dipole +0.86 eV and work of separation 1.14 J/m², with a bare ionisation energy of 6.43 eV for YInO₃ and Sc–O nearest across (its joined cell's furthest atom, of O, moved 2.17 Å; less sure, for a rearranged joined cell and the start of a reaction or of mixing)", "another pair of endings ties with the first, in this ranking or in the potential's alone, so its values could have come first"], "bonding": "shortest distance across 1.91 Å (Sc–O, the film's atom first); contacts within 1.17 times their covalent radii and 0.7 Å of both atoms' shortest: Sc–O 4.5 per nm² at 1.91–1.97 Å, Sb–In 1.3 per nm² at 2.76–2.97 Å, Sc–In 0.6 per nm² at 2.81 Å, Sb–Y 3.9 per nm² at 3.13–3.71 Å, Sc–Y 0.6 per nm² at 3.36 Å", "structure": {"cell_A": [[0.0, 12.263, 0.0], [-12.551, 0.0, 0.0], [0.0, 0.0, 44.8]], "symbols": "Y Y In In O O O O O O O O Y Y In In O O O O O O In In Y Y O O O O Y Y In In O O O O O O O O Y Y In In O O O O O O Y Y In In O O O O Y Y In In O O O O O O O O Y Y In In O O O O O O Y Y In In O O O O Y Y In In O O O O O O O O Y Y In In O O O O O O Y Y In In O O O O Y Y In In O O O O O O O O Y Y In In O O O O O O In In Y Y O O O O Y Y In In O O O O O O O O Y Y In In O O O O O O Y Y In In O O O O Y Y In In O O O O O O O O Y Y In In O O O O O O Y Y In In O O O O Y Y In In O O O O O O O O Y Y In In O O O O O O Y Y In In O O O O Sc Sb Sc Sb Sc Sb Sc Sb Sc Sb Sc Sb Sc Sb Sc Sb Sc Sb Sc Sb Sc Sb Sc Sb Sc Sb Sc Sb Sc Sb Sc Sb Sc Sb Sc Sb Sc Sb Sc Sb Sc Sb Sc Sb Sc Sb Sc Sb Sc Sb Sc Sb Sc Sb Sc Sb Sc Sb Sc Sb Sc Sb Sc Sb Sc Sb Sc Sb Sc Sb Sc Sb", "substrate_atoms": 240, "positions_from_the_learned_potential_A": [[-0.04, 0.17, 6.86], [-12.51, 6.31, 6.87], [-1.82, 9.05, 6.76], [-4.46, 2.92, 6.76], [-12.32, 8.56, 6.61], [-0.22, 2.43, 6.62], [-1.76, 11.07, 6.59], [-4.51, 4.94, 6.6], [-2.14, 7.05, 6.75], [-4.13, 0.91, 6.76], [-5.32, 11.14, 8.31], [-0.96, 5.01, 8.31], [-3.15, 11.89, 8.39], [-3.13, 5.76, 8.39], [-5.15, 9.03, 8.42], [-1.12, 2.9, 8.42], [-3.09, 9.42, 8.46], [-3.18, 3.29, 8.46], [-5.11, 6.92, 8.66], [-1.16, 0.79, 8.66], [-4.27, 0.81, 10.11], [-2.0, 6.94, 10.11], [-4.2, 2.88, 10.28], [-2.07, 9.01, 10.28], [-6.28, 5.73, 10.31], [-6.27, 11.86, 10.31], [-6.31, 3.22, 10.24], [-6.24, 9.35, 10.24], [-4.1, 4.97, 10.43], [-2.17, 11.11, 10.43], [-3.14, 0.06, 12.08], [-3.14, 6.19, 12.08], [-5.23, 9.01, 12.08], [-1.05, 2.88, 12.08], [-3.14, 8.61, 12.08], [-3.14, 2.48, 12.08], [-5.06, 11.11, 12.08], [-1.22, 4.98, 12.08], [-5.41, 6.93, 12.08], [-0.86, 0.8, 12.08], [-2.18, 11.11, 13.74], [-4.1, 4.98, 13.74], [-0.0, 11.89, 13.89], [-0.0, 5.76, 13.89], [-2.09, 9.01, 13.89], [-4.18, 2.88, 13.89], [-0.0, 9.36, 13.89], [-0.0, 3.23, 13.89], [-2.0, 6.93, 14.05], [-4.28, 0.8, 14.05], [-1.14, 0.8, 15.55], [-5.14, 6.93, 15.55], [-3.14, 5.76, 15.7], [-3.14, 11.89, 15.7], [-1.05, 2.88, 15.7], [-5.23, 9.01, 15.7], [-3.14, 3.23, 15.7], [-3.14, 9.36, 15.7], [-0.96, 4.98, 15.86], [-5.32, 11.11, 15.86], [-0.0, 0.06, 17.52], [-0.0, 6.19, 17.52], [-2.09, 9.01, 17.52], [-4.18, 2.88, 17.52], [-0.0, 8.61, 17.52], [-0.0, 2.48, 17.52], [-1.92, 11.11, 17.52], [-4.36, 4.98, 17.52], [-2.28, 6.93, 17.52], [-4.0, 0.8, 17.52], [-5.32, 11.11, 19.18], [-0.96, 4.98, 19.18], [-3.14, 11.89, 19.33], [-3.14, 5.76, 19.33], [-5.23, 9.01, 19.33], [-1.05, 2.88, 19.33], [-3.14, 9.36, 19.33], [-3.14, 3.23, 19.33], [-5.14, 6.93, 19.49], [-1.14, 0.8, 19.49], [-4.28, 0.8, 20.98], [-2.0, 6.93, 20.98], [-6.28, 5.76, 21.14], [-6.28, 11.89, 21.14], [-4.18, 2.88, 21.14], [-2.09, 9.01, 21.14], [-6.28, 3.23, 21.14], [-6.28, 9.36, 21.14], [-4.1, 4.98, 21.29], [-2.18, 11.11, 21.29], [-3.2, 0.15, 22.86], [-3.08, 6.2, 22.88], [-5.26, 8.98, 23.01], [-1.04, 2.93, 23.08], [-3.18, 8.65, 22.86], [-3.14, 2.55, 22.96], [-5.07, 11.07, 22.9], [-1.16, 5.0, 22.97], [-5.38, 6.9, 23.03], [-0.85, 0.84, 22.96], [-2.27, 11.23, 24.58], [-3.87, 5.01, 24.84], [-0.08, 11.9, 24.61], [-12.46, 5.93, 24.75], [-2.12, 9.15, 24.63], [-4.03, 2.83, 24.97], [-0.01, 9.54, 24.71], [-12.5, 3.47, 24.92], [-1.78, 7.08, 24.61], [-4.44, 0.72, 24.78], [-2.23, 1.87, 25.72], [-5.33, 6.59, 26.88], [-3.09, 6.43, 26.29], [-3.16, 12.2, 26.32], [-0.92, 3.15, 26.81], [-5.46, 8.85, 26.69], [-5.01, 2.56, 27.05], [-3.68, 8.51, 25.77], [-1.01, 5.82, 26.92], [-5.02, 10.99, 26.99], [-6.31, 0.17, 6.86], [-6.23, 6.31, 6.87], [-8.09, 9.05, 6.76], [-10.73, 2.92, 6.76], [-6.05, 8.56, 6.61], [-6.5, 2.43, 6.62], [-8.04, 11.07, 6.59], [-10.79, 4.94, 6.6], [-8.41, 7.05, 6.75], [-10.41, 0.91, 6.76], [-11.59, 11.14, 8.31], [-7.23, 5.01, 8.31], [-9.42, 11.89, 8.39], [-9.4, 5.76, 8.39], [-11.43, 9.03, 8.42], [-7.4, 2.9, 8.42], [-9.37, 9.42, 8.46], [-9.46, 3.29, 8.46], [-11.39, 6.92, 8.66], [-7.44, 0.79, 8.66], [-10.55, 0.81, 10.11], [-8.28, 6.94, 10.11], [-10.48, 2.88, 10.28], [-8.35, 9.01, 10.28], [-0.0, 5.73, 10.31], [-12.55, 11.86, 10.31], [-0.04, 3.22, 10.24], [-12.51, 9.35, 10.24], [-10.38, 4.97, 10.43], [-8.45, 11.11, 10.43], [-9.41, 0.06, 12.08], [-9.41, 6.19, 12.08], [-11.5, 9.01, 12.08], [-7.32, 2.88, 12.08], [-9.41, 8.61, 12.08], [-9.41, 2.48, 12.08], [-11.33, 11.11, 12.08], [-7.5, 4.98, 12.08], [-11.69, 6.93, 12.08], [-7.14, 0.8, 12.08], [-8.45, 11.11, 13.74], [-10.37, 4.98, 13.74], [-6.28, 11.89, 13.89], [-6.28, 5.76, 13.89], [-8.37, 9.01, 13.89], [-10.46, 2.88, 13.89], [-6.28, 9.36, 13.89], [-6.28, 3.23, 13.89], [-8.28, 6.93, 14.05], [-10.55, 0.8, 14.05], [-7.41, 0.8, 15.55], [-11.41, 6.93, 15.55], [-9.41, 5.76, 15.7], [-9.41, 11.89, 15.7], [-7.32, 2.88, 15.7], [-11.5, 9.01, 15.7], [-9.41, 3.23, 15.7], [-9.41, 9.36, 15.7], [-7.23, 4.98, 15.86], [-11.59, 11.11, 15.86], [-6.28, 0.06, 17.52], [-6.28, 6.19, 17.52], [-8.37, 9.01, 17.52], [-10.46, 2.88, 17.52], [-6.28, 8.61, 17.52], [-6.28, 2.48, 17.52], [-8.19, 11.11, 17.52], [-10.63, 4.98, 17.52], [-8.55, 6.93, 17.52], [-10.28, 0.8, 17.52], [-11.59, 11.11, 19.18], [-7.23, 4.98, 19.18], [-9.41, 11.89, 19.33], [-9.41, 5.76, 19.33], [-11.5, 9.01, 19.33], [-7.32, 2.88, 19.33], [-9.41, 9.36, 19.33], [-9.41, 3.23, 19.33], [-11.41, 6.93, 19.49], [-7.41, 0.8, 19.49], [-10.55, 0.8, 20.98], [-8.28, 6.93, 20.98], [-12.55, 5.76, 21.14], [-12.55, 11.89, 21.14], [-10.46, 2.88, 21.14], [-8.37, 9.01, 21.14], [-12.55, 3.23, 21.14], [-12.55, 9.36, 21.14], [-10.37, 4.98, 21.29], [-8.45, 11.11, 21.29], [-9.43, 0.1, 22.87], [-9.38, 6.21, 22.89], [-11.5, 9.02, 22.96], [-7.31, 2.87, 22.96], [-9.41, 8.65, 22.96], [-9.45, 2.52, 23.06], [-11.36, 11.14, 22.95], [-7.51, 5.0, 22.94], [-11.63, 6.94, 22.9], [-7.19, 0.77, 22.89], [-8.62, 11.13, 24.63], [-10.27, 5.02, 24.74], [-6.3, 11.84, 24.65], [-6.22, 5.61, 24.74], [-8.49, 9.11, 24.83], [-10.44, 2.95, 24.96], [-6.38, 9.43, 24.85], [-6.03, 3.29, 24.53], [-8.13, 7.11, 24.94], [-10.79, 0.84, 24.92], [-7.46, 0.96, 25.82], [-10.98, 7.44, 25.86], [-9.31, 6.04, 26.38], [-9.34, 0.15, 26.37], [-7.05, 2.82, 26.48], [-11.73, 9.18, 26.65], [-9.5, 2.48, 26.88], [-9.91, 10.31, 27.01], [-7.69, 4.7, 26.1], [-0.81, 10.85, 26.95], [-3.12, 4.48, 37.9], [-5.21, 2.43, 38.21], [-5.21, 2.43, 35.16], [-3.11, 4.47, 35.07], [-3.13, 4.5, 32.13], [-5.2, 2.41, 32.16], [-5.17, 2.42, 28.94], [-3.12, 4.43, 29.17], [-3.12, 8.57, 37.9], [-5.21, 6.52, 38.21], [-5.21, 6.51, 35.16], [-3.11, 8.56, 35.07], [-3.12, 8.54, 32.08], [-5.23, 6.51, 32.11], [-5.32, 6.46, 28.84], [-3.11, 8.5, 29.1], [-3.12, 0.39, 37.9], [-5.21, 10.61, 38.21], [-5.21, 10.6, 35.16], [-3.11, 0.38, 35.07], [-3.12, 0.37, 32.19], [-5.2, 10.62, 32.12], [-5.17, 10.84, 28.94], [-3.02, 0.47, 29.34], [-11.48, 4.48, 37.9], [-1.02, 2.43, 38.21], [-1.02, 2.43, 35.16], [-11.48, 4.47, 35.07], [-11.46, 4.5, 32.16], [-0.99, 2.44, 32.33], [-0.92, 2.47, 29.56], [-11.35, 4.53, 29.21], [-11.48, 8.57, 37.9], [-1.02, 6.52, 38.21], [-1.02, 6.51, 35.16], [-11.48, 8.56, 35.07], [-11.57, 8.61, 32.21], [-1.03, 6.5, 32.15], [-0.98, 6.28, 28.81], [-11.6, 8.39, 29.34], [-11.48, 0.39, 37.9], [-1.02, 10.61, 38.21], [-1.02, 10.6, 35.16], [-11.48, 0.38, 35.07], [-11.43, 0.34, 32.12], [-1.04, 10.61, 32.16], [-1.02, 10.66, 28.86], [-11.49, 0.43, 29.17], [-7.3, 4.48, 37.9], [-9.39, 2.43, 38.21], [-9.39, 2.43, 35.16], [-7.3, 4.47, 35.07], [-7.27, 4.41, 32.17], [-9.4, 2.43, 32.18], [-9.45, 2.48, 28.86], [-7.36, 4.48, 29.25], [-7.3, 8.57, 37.9], [-9.39, 6.52, 38.21], [-9.39, 6.51, 35.16], [-7.3, 8.56, 35.07], [-7.2, 8.6, 32.09], [-9.35, 6.57, 32.38], [-9.34, 6.51, 29.69], [-7.4, 8.56, 28.89], [-7.3, 0.39, 37.9], [-9.39, 10.61, 38.21], [-9.39, 10.6, 35.16], [-7.3, 0.38, 35.07], [-7.33, 0.39, 32.12], [-9.37, 10.54, 32.15], [-9.6, 10.45, 29.01], [-7.45, 0.36, 29.19]], "relaxed_positions_A": [[-0.04, 0.17, 6.86], [-12.51, 6.31, 6.87], [-1.82, 9.05, 6.76], [-4.46, 2.92, 6.76], [-12.32, 8.56, 6.61], [-0.22, 2.43, 6.62], [-1.76, 11.07, 6.59], [-4.51, 4.94, 6.6], [-2.14, 7.05, 6.75], [-4.13, 0.91, 6.76], [-5.32, 11.14, 8.31], [-0.96, 5.01, 8.31], [-3.15, 11.89, 8.39], [-3.13, 5.76, 8.39], [-5.15, 9.03, 8.42], [-1.12, 2.9, 8.42], [-3.09, 9.42, 8.46], [-3.18, 3.29, 8.46], [-5.11, 6.92, 8.66], [-1.16, 0.79, 8.66], [-4.27, 0.81, 10.11], [-2.0, 6.94, 10.11], [-4.2, 2.88, 10.28], [-2.07, 9.01, 10.28], [-6.28, 5.73, 10.31], [-6.27, 11.86, 10.31], [-6.31, 3.22, 10.24], [-6.24, 9.35, 10.24], [-4.1, 4.97, 10.43], [-2.17, 11.11, 10.43], [-3.14, 0.06, 12.08], [-3.14, 6.19, 12.08], [-5.23, 9.01, 12.08], [-1.05, 2.88, 12.08], [-3.14, 8.61, 12.08], [-3.14, 2.48, 12.08], [-5.06, 11.11, 12.08], [-1.22, 4.98, 12.08], [-5.41, 6.93, 12.08], [-0.86, 0.8, 12.08], [-2.18, 11.11, 13.74], [-4.1, 4.98, 13.74], [0.0, 11.89, 13.89], [0.0, 5.76, 13.89], [-2.09, 9.01, 13.89], [-4.18, 2.88, 13.89], [0.0, 9.36, 13.89], [0.0, 3.23, 13.89], [-2.0, 6.93, 14.05], [-4.28, 0.8, 14.05], [-1.14, 0.8, 15.55], [-5.14, 6.93, 15.55], [-3.14, 5.76, 15.7], [-3.14, 11.89, 15.7], [-1.05, 2.88, 15.7], [-5.23, 9.01, 15.7], [-3.14, 3.23, 15.7], [-3.14, 9.36, 15.7], [-0.96, 4.98, 15.86], [-5.32, 11.11, 15.86], [0.0, 0.06, 17.52], [0.0, 6.19, 17.52], [-2.09, 9.01, 17.52], [-4.18, 2.88, 17.52], [0.0, 8.61, 17.52], [0.0, 2.48, 17.52], [-1.92, 11.11, 17.52], [-4.36, 4.98, 17.52], [-2.28, 6.93, 17.52], [-4.0, 0.8, 17.52], [-5.32, 11.11, 19.18], [-0.96, 4.98, 19.18], [-3.14, 11.89, 19.33], [-3.14, 5.76, 19.33], [-5.23, 9.01, 19.33], [-1.05, 2.88, 19.33], [-3.14, 9.36, 19.33], [-3.14, 3.23, 19.33], [-5.14, 6.93, 19.49], [-1.14, 0.8, 19.49], [-4.28, 0.8, 20.98], [-2.0, 6.93, 20.98], [-6.28, 5.76, 21.14], [-6.28, 11.89, 21.14], [-4.18, 2.88, 21.14], [-2.09, 9.01, 21.14], [-6.28, 3.23, 21.14], [-6.28, 9.36, 21.14], [-4.1, 4.98, 21.29], [-2.18, 11.11, 21.29], [-3.21, 0.13, 22.88], [-3.11, 6.21, 22.87], [-5.28, 8.98, 23.04], [-1.05, 2.88, 23.06], [-3.2, 8.65, 22.84], [-3.14, 2.53, 22.95], [-5.09, 11.07, 22.91], [-1.17, 4.97, 22.95], [-5.37, 6.88, 22.99], [-0.86, 0.81, 22.92], [-2.29, 11.18, 24.54], [-3.82, 5.01, 24.85], [-0.12, 11.92, 24.64], [-12.56, 5.83, 24.69], [-2.12, 9.12, 24.61], [-3.99, 2.81, 24.97], [-0.0, 9.52, 24.81], [-12.49, 3.45, 24.86], [-1.8, 7.06, 24.54], [-4.46, 0.7, 24.78], [-2.16, 1.75, 25.57], [-5.31, 6.65, 26.93], [-3.08, 6.47, 26.3], [-3.15, 12.13, 26.31], [-0.81, 2.83, 26.74], [-5.51, 8.87, 26.65], [-4.95, 2.64, 27.05], [-3.77, 8.48, 25.65], [-0.9, 6.22, 26.9], [-5.06, 11.01, 26.97], [-6.31, 0.17, 6.86], [-6.23, 6.31, 6.87], [-8.09, 9.05, 6.76], [-10.73, 2.92, 6.76], [-6.05, 8.56, 6.61], [-6.5, 2.43, 6.62], [-8.04, 11.07, 6.59], [-10.79, 4.94, 6.6], [-8.41, 7.05, 6.75], [-10.41, 0.91, 6.76], [-11.59, 11.14, 8.31], [-7.23, 5.01, 8.31], [-9.42, 11.89, 8.39], [-9.4, 5.76, 8.39], [-11.43, 9.03, 8.42], [-7.4, 2.9, 8.42], [-9.37, 9.42, 8.46], [-9.46, 3.29, 8.46], [-11.39, 6.92, 8.66], [-7.44, 0.79, 8.66], [-10.55, 0.81, 10.11], [-8.28, 6.94, 10.11], [-10.48, 2.88, 10.28], [-8.35, 9.01, 10.28], [-0.0, 5.73, 10.31], [-12.55, 11.86, 10.31], [-0.04, 3.22, 10.24], [-12.51, 9.35, 10.24], [-10.38, 4.97, 10.43], [-8.45, 11.11, 10.43], [-9.41, 0.06, 12.08], [-9.41, 6.19, 12.08], [-11.5, 9.01, 12.08], [-7.32, 2.88, 12.08], [-9.41, 8.61, 12.08], [-9.41, 2.48, 12.08], [-11.33, 11.11, 12.08], [-7.5, 4.98, 12.08], [-11.69, 6.93, 12.08], [-7.14, 0.8, 12.08], [-8.45, 11.11, 13.74], [-10.37, 4.98, 13.74], [-6.28, 11.89, 13.89], [-6.28, 5.76, 13.89], [-8.37, 9.01, 13.89], [-10.46, 2.88, 13.89], [-6.28, 9.36, 13.89], [-6.28, 3.23, 13.89], [-8.28, 6.93, 14.05], [-10.55, 0.8, 14.05], [-7.41, 0.8, 15.55], [-11.41, 6.93, 15.55], [-9.41, 5.76, 15.7], [-9.41, 11.89, 15.7], [-7.32, 2.88, 15.7], [-11.5, 9.01, 15.7], [-9.41, 3.23, 15.7], [-9.41, 9.36, 15.7], [-7.23, 4.98, 15.86], [-11.59, 11.11, 15.86], [-6.28, 0.06, 17.52], [-6.28, 6.19, 17.52], [-8.37, 9.01, 17.52], [-10.46, 2.88, 17.52], [-6.28, 8.61, 17.52], [-6.28, 2.48, 17.52], [-8.19, 11.11, 17.52], [-10.63, 4.98, 17.52], [-8.55, 6.93, 17.52], [-10.28, 0.8, 17.52], [-11.59, 11.11, 19.18], [-7.23, 4.98, 19.18], [-9.41, 11.89, 19.33], [-9.41, 5.76, 19.33], [-11.5, 9.01, 19.33], [-7.32, 2.88, 19.33], [-9.41, 9.36, 19.33], [-9.41, 3.23, 19.33], [-11.41, 6.93, 19.49], [-7.41, 0.8, 19.49], [-10.55, 0.8, 20.98], [-8.28, 6.93, 20.98], [-12.55, 5.76, 21.14], [-12.55, 11.89, 21.14], [-10.46, 2.88, 21.14], [-8.37, 9.01, 21.14], [-12.55, 3.23, 21.14], [-12.55, 9.36, 21.14], [-10.37, 4.98, 21.29], [-8.45, 11.11, 21.29], [-9.44, 0.08, 22.91], [-9.35, 6.22, 22.91], [-11.51, 9.01, 23.0], [-7.3, 2.84, 22.97], [-9.43, 8.63, 22.91], [-9.46, 2.53, 23.07], [-11.38, 11.13, 22.97], [-7.52, 4.96, 22.9], [-11.66, 6.92, 22.96], [-7.2, 0.75, 22.87], [-8.67, 11.13, 24.68], [-10.33, 5.13, 24.83], [-6.33, 11.82, 24.66], [-6.18, 5.61, 24.71], [-8.59, 9.05, 24.84], [-10.4, 3.01, 24.95], [-6.45, 9.44, 24.83], [-5.98, 3.3, 24.5], [-7.99, 7.01, 24.78], [-10.84, 0.89, 24.92], [-7.49, 1.06, 25.7], [-10.23, 8.05, 25.78], [-9.16, 6.11, 26.36], [-9.34, 0.27, 26.38], [-6.98, 2.84, 26.46], [-11.58, 9.33, 26.7], [-9.51, 2.58, 26.89], [-9.96, 10.63, 27.25], [-7.64, 4.71, 26.08], [-0.84, 11.13, 26.92], [-3.12, 4.63, 37.93], [-5.21, 2.58, 38.24], [-5.21, 2.58, 35.19], [-3.12, 4.62, 35.1], [-3.13, 4.65, 32.14], [-5.21, 2.58, 32.2], [-5.1, 2.59, 28.95], [-3.08, 4.64, 29.21], [-3.12, 8.72, 37.93], [-5.21, 6.67, 38.24], [-5.21, 6.67, 35.19], [-3.12, 8.71, 35.1], [-3.12, 8.7, 32.06], [-5.21, 6.67, 32.16], [-5.29, 6.61, 28.89], [-3.09, 8.7, 29.08], [-3.12, 0.54, 37.93], [-5.21, 10.76, 38.24], [-5.21, 10.75, 35.19], [-3.12, 0.54, 35.1], [-3.13, 0.53, 32.2], [-5.2, 10.77, 32.14], [-5.19, 10.91, 28.93], [-3.02, 0.61, 29.35], [-11.49, 4.63, 37.93], [-1.03, 2.58, 38.24], [-1.02, 2.58, 35.19], [-11.48, 4.62, 35.1], [-11.46, 4.64, 32.19], [-1.01, 2.61, 32.34], [-0.94, 2.67, 29.54], [-11.36, 4.71, 29.24], [-11.49, 8.72, 37.93], [-1.03, 6.67, 38.24], [-1.02, 6.67, 35.19], [-11.48, 8.71, 35.1], [-11.55, 8.75, 32.25], [-1.03, 6.67, 32.21], [-0.94, 6.53, 28.79], [-11.56, 8.6, 29.36], [-11.49, 0.54, 37.93], [-1.03, 10.76, 38.24], [-1.02, 10.75, 35.19], [-11.48, 0.54, 35.1], [-11.46, 0.53, 32.17], [-1.04, 10.76, 32.2], [-0.99, 10.86, 28.82], [-11.5, 0.64, 29.27], [-7.3, 4.63, 37.93], [-9.39, 2.58, 38.24], [-9.39, 2.58, 35.19], [-7.3, 4.62, 35.1], [-7.27, 4.59, 32.18], [-9.39, 2.58, 32.21], [-9.45, 2.65, 28.85], [-7.35, 4.64, 29.24], [-7.3, 8.72, 37.93], [-9.39, 6.67, 38.24], [-9.39, 6.67, 35.19], [-7.3, 8.71, 35.1], [-7.23, 8.75, 32.11], [-9.37, 6.72, 32.38], [-9.35, 6.66, 29.67], [-7.4, 8.71, 28.93], [-7.3, 0.54, 37.93], [-9.39, 10.76, 38.24], [-9.39, 10.75, 35.19], [-7.3, 0.54, 35.1], [-7.31, 0.55, 32.11], [-9.39, 10.74, 32.22], [-9.53, 10.72, 29.14], [-7.38, 0.56, 29.16]], "largest_force_eV_per_A": 0.048}, "notes_on_the_results": {"warnings": ["The joined cell has rearranged, moving an atom of O in YInO₃ by 2.0 Å, and another search could end elsewhere.", "The crystals have begun to react or mix, and the values include that. These atoms have lost at least half of their shortest bonds to their own crystal, and are bonded to the other: 1 In of YInO₃ (from O to Sc) and 1 O of YInO₃ (from In to Sc)."]}, "run_times": ["structure search with the learned potential PET-MAD and D3 (312 atoms): 1,054 s on 16 vCPUs (AMD EPYC).", "r²SCAN+rVV10 potentials and edges of a bulk crystal in our DFT code (30 atoms): 14 s on 16 vCPUs (Intel Xeon).", "HSE06 band edges of a bulk crystal in our DFT code (30 atoms): 16 s on 60 vCPUs (AMD EPYC).", "r²SCAN+rVV10 relaxation of a slab in our DFT code, 7 runs (72 to 312 atoms): 53 to 3,041 s each on 16 vCPUs (Intel Xeon).", "r²SCAN+rVV10 single point of a slab in our DFT code, 3 runs (312 atoms): 507 to 672 s each on 60 vCPUs (AMD EPYC, Intel Xeon).", "r²SCAN+rVV10 single point of a slab in our DFT code, 4 runs (72 to 240 atoms): 59 to 772 s each on 16 vCPUs (Intel Xeon)."]}